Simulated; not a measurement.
{"series": "Reactions of SiBr4 in the gas: abstraction at Si–Br", "what_changes": "the other molecule", "about": "These values are gathered from the members' own records, and the series may have further members that aren't given here. A pair of members is compared in the methods that have both. The methods disagree on it if two put it in opposite orders, each by more than any stated margin, and it's otherwise too close to tell if one is within that margin. Signs are counted likewise. A percentage is null where the mean size is within the margin. Agreement between methods doesn't show that they're right.", "quantities": [{"quantity": "the reaction's enthalpy at 298 K, in kJ/mol", "methods_and_checks": ["Single points in def2-TZVPD in PySCF, on ωB97X-D3(BJ) structures (or in a few cases ωB97X-V's) that the learned potential OrbMol-v2 proposed, with harmonic thermal terms. Each is one reaction of free molecules in the gas, which was listed by rule, and the pair may react faster in another way. Against measurements on small molecules, ωB97M-V missed three of our five marks. Its reaction enthalpies are off by 7 kJ/mol on average (8%) in 27 cases with no transition metal, which passed, and by 20 (24%) in 14 with one, which missed. Its 16 rates of abstraction are off threefold on average, which passed. Its 12 other rates are off twentyfold, and their changes between like cases by 106%, which missed. The worst are its only two of transition metals: Ti(NMe2)4 with NH3 is ten million times too slow, for no known reason, and Fe(CO)4 with H2, which changes spin, 20,000 times too fast. Its 20 activation energies are off by 7 kJ/mol (42%), which missed. In that order CCSD(T), which lacks that Ti case, is off by 6%, 16%, elevenfold, eightfold and 21%. Four more cases have no calculated rate. Nearly all the rates are of silanes and germanes, and none is of Mo, W, Ru, Rh or Ir, nor of an exchange between centres, a silylation, an addition to an oxo or a transfer of O."], "members": [{"member": "SiBr4 + CH3 → SiBr3 + CH3Br", "ωB97M-V": 77.7, "PW6B95-D3(BJ)": 65.0, "PBE0-D3(BJ)": 67.0, "r²SCAN-D4": 76.3}, {"member": "SiBr4 + GeH3 → SiBr3 + GeH3Br", "ωB97M-V": 25.3, "PW6B95-D3(BJ)": 10.5, "PBE0-D3(BJ)": 11.7, "r²SCAN-D4": 10.8}, {"member": "SiBr4 + H → SiBr3 + HBr", "ωB97M-V": 9.6, "PW6B95-D3(BJ)": -1.1, "PBE0-D3(BJ)": 3.0, "r²SCAN-D4": -6.9}, {"member": "SiBr4 + SiCl3 → SiBr3 + SiBrCl3", "ωB97M-V": -15.7, "PW6B95-D3(BJ)": -16.0, "PBE0-D3(BJ)": -15.2, "r²SCAN-D4": -15.9}, {"member": "SiBr4 + SiH3 → SiBr3 + SiH3Br", "ωB97M-V": -17.5, "PW6B95-D3(BJ)": -24.2, "PBE0-D3(BJ)": -19.9, "r²SCAN-D4": -20.8}], "agreement": {"margin": 4.0, "all methods": {"on_each_member's_sign": {"agree": 4, "disagree": 1}, "on_each_pair's_order": {"agree": 9, "disagree": 0, "too_close_to_tell": 1}}, "PW6B95-D3(BJ) against ωB97M-V": {"on_each_member's_sign": {"agree": 4, "disagree": 0, "too_close_to_tell": 1}, "on_each_pair's_order": {"agree": 9, "disagree": 0, "too_close_to_tell": 1}, "mean_difference": -9.04, "mean_absolute_difference_as_percent_of_the_mean_size": 31.0, "mean_absolute_difference_in_changes_between_members_as_percent_of_their_mean_size": 15.1}, "PBE0-D3(BJ) against ωB97M-V": {"on_each_member's_sign": {"agree": 4, "disagree": 0, "too_close_to_tell": 1}, "on_each_pair's_order": {"agree": 9, "disagree": 0, "too_close_to_tell": 1}, "mean_difference": -6.56, "mean_absolute_difference_as_percent_of_the_mean_size": 23.2, "mean_absolute_difference_in_changes_between_members_as_percent_of_their_mean_size": 15.8}, "r²SCAN-D4 against ωB97M-V": {"on_each_member's_sign": {"agree": 4, "disagree": 1}, "on_each_pair's_order": {"agree": 9, "disagree": 0, "too_close_to_tell": 1}, "mean_difference": -7.18, "mean_absolute_difference_as_percent_of_the_mean_size": 24.6, "mean_absolute_difference_in_changes_between_members_as_percent_of_their_mean_size": 19.7}}}, {"quantity": "the enthalpy of the fastest path's highest saddle over the free reactants at 298 K, in kJ/mol", "methods_and_checks": ["Single points in def2-TZVPD in PySCF, on ωB97X-D3(BJ) structures (or in a few cases ωB97X-V's) that the learned potential OrbMol-v2 proposed, with harmonic thermal terms. Each is one reaction of free molecules in the gas, which was listed by rule, and the pair may react faster in another way. Against measurements on small molecules, ωB97M-V missed three of our five marks. Its reaction enthalpies are off by 7 kJ/mol on average (8%) in 27 cases with no transition metal, which passed, and by 20 (24%) in 14 with one, which missed. Its 16 rates of abstraction are off threefold on average, which passed. Its 12 other rates are off twentyfold, and their changes between like cases by 106%, which missed. The worst are its only two of transition metals: Ti(NMe2)4 with NH3 is ten million times too slow, for no known reason, and Fe(CO)4 with H2, which changes spin, 20,000 times too fast. Its 20 activation energies are off by 7 kJ/mol (42%), which missed. In that order CCSD(T), which lacks that Ti case, is off by 6%, 16%, elevenfold, eightfold and 21%. Four more cases have no calculated rate. Nearly all the rates are of silanes and germanes, and none is of Mo, W, Ru, Rh or Ir, nor of an exchange between centres, a silylation, an addition to an oxo or a transfer of O."], "members": [{"member": "SiBr4 + CH3 → SiBr3 + CH3Br", "ωB97M-V": 88.5, "PW6B95-D3(BJ)": 68.1, "PBE0-D3(BJ)": 65.2, "r²SCAN-D4": 67.8}, {"member": "SiBr4 + GeH3 → SiBr3 + GeH3Br", "ωB97M-V": 49.0, "PW6B95-D3(BJ)": 26.1, "PBE0-D3(BJ)": 22.1, "r²SCAN-D4": 19.6}, {"member": "SiBr4 + H → SiBr3 + HBr", "ωB97M-V": 48.7, "PW6B95-D3(BJ)": 31.0, "PBE0-D3(BJ)": 26.8, "r²SCAN-D4": 12.7}, {"member": "SiBr4 + SiCl3 → SiBr3 + SiBrCl3", "ωB97M-V": 35.7, "PW6B95-D3(BJ)": 22.9, "PBE0-D3(BJ)": 17.3, "r²SCAN-D4": 14.9}, {"member": "SiBr4 + SiH3 → SiBr3 + SiH3Br", "ωB97M-V": 35.0, "PW6B95-D3(BJ)": 18.1, "PBE0-D3(BJ)": 15.4, "r²SCAN-D4": 13.4}], "agreement": {"margin": 4.0, "all methods": {"on_each_member's_sign": {"agree": 5, "disagree": 0}, "on_each_pair's_order": {"agree": 5, "disagree": 1, "too_close_to_tell": 4}}, "PW6B95-D3(BJ) against ωB97M-V": {"on_each_member's_sign": {"agree": 5, "disagree": 0}, "on_each_pair's_order": {"agree": 7, "disagree": 0, "too_close_to_tell": 3}, "mean_difference": -18.1, "mean_absolute_difference_as_percent_of_the_mean_size": 35.3, "mean_absolute_difference_in_changes_between_members_as_percent_of_their_mean_size": 19.7}, "PBE0-D3(BJ) against ωB97M-V": {"on_each_member's_sign": {"agree": 5, "disagree": 0}, "on_each_pair's_order": {"agree": 8, "disagree": 0, "too_close_to_tell": 2}, "mean_difference": -22.0, "mean_absolute_difference_as_percent_of_the_mean_size": 42.9, "mean_absolute_difference_in_changes_between_members_as_percent_of_their_mean_size": 17.2}, "r²SCAN-D4 against ωB97M-V": {"on_each_member's_sign": {"agree": 5, "disagree": 0}, "on_each_pair's_order": {"agree": 6, "disagree": 0, "too_close_to_tell": 4}, "mean_difference": -25.7, "mean_absolute_difference_as_percent_of_the_mean_size": 50.0, "mean_absolute_difference_in_changes_between_members_as_percent_of_their_mean_size": 32.6}}}]}